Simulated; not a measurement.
{"film": "amorphous In–Ga–Zn oxide (In:Ga:Zn = 3:1:1)", "defect": "an oxygen vacancy", "series": "Oxygen vacancies in amorphous In–Ga–Zn oxide (In:Ga:Zn = 3:1:1), from site to site", "method": "Plane-wave PAW DFT in our DFT code, at the one k-point (¼, ¼, ¼) and at the film's own fixed lattice. r²SCAN found the structures, with the middle of a smooth cutoff at 330 eV in the searches and then at 540 eV. HSE06, DD-PBE0 and HISS are single points at those structures, at 510 eV. DD-PBE0 has 1/ε∞ = 0.26 of exact exchange, by the film's calculated ε∞, and HISS is a double range-separated hybrid. An even number of electrons was relaxed without spin, and then tested for a lower magnetic state in r²SCAN, but in the hybrids only at saddles with a narrow gap. \"HSE06, relaxed\" is no single point, but has each structure converged again in HSE06. At each charge DFT relaxed starting structures about the site, and for a full shell that stayed there a learned potential proposed more. The lowest form at the site was taken, which needn't be the lowest in the cell. Where hops were searched, it then settled, step by step, into any lower minimum that it reaches with its electrons kept, either over less than 0.2 eV or, if that minimum is no hop away, by a way no higher than its lowest hop. Values are for the settled form unless they say otherwise. A vacancy lies at that O site of the perfect film which is left over when all O are matched to those by the least movement, so it can move while trapped electrons stay on some of the same metals. An ionised one often settles at another site, and its main level then includes that move. Annealing, which wasn't done, would let an ionised one find lower sites and the glass close up further about it, and so raise its levels. A hop moves an O or H by over 1.5 Å to another site, or changes what an H is bonded to. It keeps any trapped electrons at every minimum and saddle on its way, and in r²SCAN has a barrier back of at least 0.15 eV. Its barrier is r²SCAN's highest saddle over the start, with no zero-point energy or correction for images. Where it has several, those within 0.1 eV of that one were tested too, and some lower ones, as where its prefactor is large. Its rate adds the waiting time over any of them that lengthens the wait by a quarter or more in some method. An untested one may still be the slowest. A rate is along that one way, and counts no time in any minimum but the start. A hop's end may fall further. A single hop may be undone, so these aren't the activation energies of diffusion. Climbing-image nudged elastic bands (NEBs) ran towards the likeliest neighbouring minima. A saddle was sought at each hump, and any that converged was relaxed down both sides, until saddles, or NEBs with no hump, joined the two ends, or a few rounds had run. The lowest hops found are given, with each sort of end in turn. Rates are from harmonic transition-state theory with quantum modes and no thermal expansion, times Skodje and Truhlar's tunnelling factor for a parabolic barrier. A prefactor is one saddle's rate divided by exp(−barrier/kT), so it includes the zero-point energy, which the barrier leaves out. Every method's rate has r²SCAN's prefactor, in which any other mode within 15 cm⁻¹ of zero counts as 15. The modes are the whole cell's, at the lower cutoff. Structures and charges are r²SCAN's. In, Ga and Zn count as bonded to O within 2.65, 2.35 and 2.5 Å, and to H within 2.45, 2.2 and 2.25. A bond to O is broken or made if it passes that by 0.15 Å on both sides. Coordinates are in Å from the O, the vacant site, the H or the middle of two H.", "film's_making": "The film is modelled by 8 cubic, periodic and stoichiometric cells of 168 atoms, with no surface and no hydrogen of their own. A learned potential cooled each from a melt, at 10 K/ps from 1,900 to 700 K, at no pressure. r²SCAN relaxed the cells to zero pressure, though a cube keeps a shear stress of about 1 GPa, and aged them: it put a vacancy (neutral, and +2) or a proton at each O, or a hydride beside each metal atom, relaxed, undid that and relaxed again, and kept any form that was over 0.04 eV lower with no O–O or metal–metal bond. A wider search can still find lower ones. A sputtered or ALD film isn't made so, and its structure may differ.", "known_errors": "At 34 sites r²SCAN's search was repeated with twice the effort and another seed. Of their 50 lowest barriers, 37 stayed within 0.05 eV. The rest moved by a median of 24%, and three several-fold, mostly as the defect began in another form. At the full cutoff and with opposite finite differences, 12 hops' r²SCAN prefactors moved by 0.08 of a decade (root mean square; 20%), but the harmonic approximation itself wasn't tested. Converged again in cells eight times as large, in r²SCAN at the lower cutoff, 61 barriers moved by 0.10 eV (root mean square; 12% of their mean), and most where the defect rearranges the film widely. Nine more had saddles whose filled level lay over r²SCAN's conduction edge or within 0.3 eV of it, and at least four of those ionised. Even with their electrons kept at the defect, the nine fell by 25% on average (17% in HSE06 at those structures), and two by over 75%. At the same structures, 31 r²SCAN barriers differed in VASP by 0.05 eV (root mean square; 6%). Against the RPA at the same structures, 36 barriers of defects with H were on average 12% lower in r²SCAN, and 7 to 8% in HSE06 and DD-PBE0, while HISS's scattered by 12%. For 24 of bare vacancies, the root mean square difference was 5% in HSE06 and DD-PBE0, 10% in r²SCAN and 14% in HISS. ", "lab_check": "We found no measured barrier or rate that is known to be this defect's, so these values are unchecked. Models of films' anneals and transistors' drift that were built on like calculations have missed their tests against measurements.", "cell": {"atoms": "In42 Ga14 Zn14 O98", "side_Å": 13.01, "film's_density_g/cm³": 6.27}, "site": "cell 4, site 93 (In3Ga), an O that was chosen at random, apart from its cell's others", "charges": [{"charge": "+2", "start": {"vacant_O_site_in_the_perfect_film,_which_isn't_the_chosen_one": {"its_metals_(and_how_many_O_each_has)": "In at 2.02 Å (5 O), In at 2.06 Å (6 O), In at 2.09 Å (6 O)", "Bader_charge_e": -1.26, "electron's_potential_energy_over_the_mean_at_O_eV": 0.31}}, "search": "20 relaxations at neighbouring places, 42 NEBs and 53 saddles, after pooling with another search in this cell", "hops": [{"hop": "the vacancy moves", "saddles_on_the_way": 1, "film's_change": {"furthest_move": "O by 1.87 Å", "move_over_0.5_Å": "2 O", "bonds_broken": "2 In–O", "bonds_made": "1 In–O"}, "saddle": {"its_unstable_mode_moves_most": "O", "moving_O's_metals": "In at 2.00 Å (5 O), In at 2.01 Å (4 O)", "atoms_within_3.5_Å_of_the_moving_O_xyz": "O 0.00 0.00 0.00; In 0.52 1.79 -0.73; In 0.31 -1.37 1.45; O -0.95 1.30 -2.20; O -1.57 -2.13 1.45; In 2.25 -1.24 -1.60; In -2.68 0.75 -1.21; O 0.81 2.42 1.67; O 0.26 -0.06 3.09; O 2.34 1.23 -1.80; In -0.92 1.63 2.65; O -2.49 -1.52 -1.55; O 0.65 -1.41 -2.93; O 3.36 -0.55 -0.02", "imaginary_wavenumber_cm⁻¹": 161}, "end": {"metals_about_the_emptied_site": "In4"}, "end_over_the_start_eV": {"r²SCAN": 0.15, "HSE06": 0.13, "DD-PBE0": 0.13, "HISS": 0.08, "HSE06, relaxed": 0.14}, "barrier_eV": {"r²SCAN": 0.61, "HSE06": 0.59, "DD-PBE0": 0.59, "HISS": 0.57, "HSE06, relaxed": 0.59}, "barrier's_range_across_methods": {"eV": 0.04, "percent_of_their_mean": 7}, "repeats": [{"method": "Exact exchange with RPA correlation in our DFT code, on r²SCAN's orbitals, with a screening cutoff of 200 eV and at the same k-point and structures. The program warns of so coarse a mesh, but in one InGaZnO₄ cell a 2×2×2 one moved a level and two barriers by under 0.01 eV (about 1% of a barrier).", "barrier_eV": 0.58}], "zero-point_change_eV": 0.0, "rates": {"100 °C": {"prefactor_THz": 8.7, "log10_of_the_rate_per_second": {"r²SCAN": 4.7, "HSE06": 5.0, "DD-PBE0": 5.0, "HISS": 5.2, "HSE06, relaxed": 5.0}, "range_in_decades": 0.5}, "250 °C": {"prefactor_THz": 9.2, "log10_of_the_rate_per_second": {"r²SCAN": 7.1, "HSE06": 7.3, "DD-PBE0": 7.3, "HISS": 7.5, "HSE06, relaxed": 7.3}, "range_in_decades": 0.4}, "400 °C": {"prefactor_THz": 9.5, "log10_of_the_rate_per_second": {"r²SCAN": 8.4, "HSE06": 8.6, "DD-PBE0": 8.6, "HISS": 8.7, "HSE06, relaxed": 8.6}, "range_in_decades": 0.3}}}, {"hop": "the vacancy moves", "saddles_on_the_way": 1, "film's_change": {"furthest_move": "O by 1.83 Å", "move_over_0.5_Å": "2 O", "bonds_broken": "3 In–O", "bonds_made": "4 In–O"}, "saddle": {"its_unstable_mode_moves_most": "O", "moving_O's_metals": "In at 2.01 Å (4 O), In at 2.10 Å (5 O)", "atoms_within_3.5_Å_of_the_moving_O_xyz": "O 0.00 0.00 0.00; In -1.12 1.65 0.19; In 2.02 0.18 0.54; Zn 0.54 -2.04 -1.65; O 2.15 -1.70 -0.42; O -2.84 -0.26 0.92; In -1.40 -1.37 2.31; O -1.16 -1.45 -2.40; In -2.73 -1.08 -1.01; O 1.78 1.16 2.33; O 0.48 -2.34 2.27; O -2.78 1.41 -1.09; O -0.46 1.38 -3.03; O -1.12 2.45 2.08; In 1.68 1.24 -2.69; O 3.16 0.65 -1.23", "imaginary_wavenumber_cm⁻¹": 83}, "end": {"metals_about_the_emptied_site": "In3Zn"}, "end_over_the_start_eV": {"r²SCAN": 0.29, "HSE06": 0.44, "DD-PBE0": 0.45, "HISS": 0.6, "HSE06, relaxed": 0.42}, "barrier_eV": {"r²SCAN": 0.69, "HSE06": 0.85, "DD-PBE0": 0.86, "HISS": 1.04, "HSE06, relaxed": 0.86}, "barrier's_range_across_methods": {"eV": 0.35, "percent_of_their_mean": 41}, "zero-point_change_eV": -0.06, "rates": {"100 °C": {"prefactor_THz": 200.0, "log10_of_the_rate_per_second": {"r²SCAN": 5.0, "HSE06": 2.8, "DD-PBE0": 2.7, "HISS": 0.3, "HSE06, relaxed": 2.7}, "range_in_decades": 4.7}, "250 °C": {"prefactor_THz": 160.0, "log10_of_the_rate_per_second": {"r²SCAN": 7.6, "HSE06": 6.0, "DD-PBE0": 5.9, "HISS": 4.2, "HSE06, relaxed": 6.0}, "range_in_decades": 3.4}, "400 °C": {"prefactor_THz": 150.0, "log10_of_the_rate_per_second": {"r²SCAN": 9.0, "HSE06": 7.8, "DD-PBE0": 7.7, "HISS": 6.4, "HSE06, relaxed": 7.8}, "range_in_decades": 2.6}}}, {"hop": "the vacancy moves", "saddles_on_the_way": 3, "at_the_highest": "a rearrangement on the way", "film's_change": {"furthest_move": "O by 2.11 Å", "move_over_0.5_Å": "2 O, 1 Zn and 3 In", "bonds_broken": "4 In–O and 1 Zn–O", "bonds_made": "4 In–O and 2 Zn–O"}, "saddle": {"its_unstable_mode_moves_most": "O", "moving_O's_metals": "In at 2.01 Å (4 O), In at 2.10 Å (5 O)", "atoms_within_3.5_Å_of_the_moving_O_xyz": "O 0.00 0.00 0.00; In 1.94 -0.24 0.47; In -1.55 -1.05 -0.95; O -1.45 2.49 -0.43; O -2.96 -0.29 0.42; In -0.33 0.12 3.08; O 1.87 2.52 0.16; In -0.01 3.01 0.99; O 2.17 -2.31 0.18; O -1.42 -2.86 0.12; O -1.23 1.92 2.31; In 0.08 0.52 -3.23; O -1.12 -1.32 -3.03", "imaginary_wavenumber_cm⁻¹": 127}, "end": {"metals_about_the_emptied_site": "In3"}, "end_over_the_start_eV": {"r²SCAN": 0.55, "HSE06": 0.43, "DD-PBE0": 0.42, "HISS": 0.38, "HSE06, relaxed": 0.44}, "barrier_eV": {"r²SCAN": 0.92, "HSE06": 0.86, "DD-PBE0": 0.86, "HISS": 0.83, "HSE06, relaxed": 0.85}, "barrier's_range_across_methods": {"eV": 0.09, "percent_of_their_mean": 11}, "zero-point_change_eV": 0.02, "rates": {"100 °C": {"prefactor_THz": 5.2, "log10_of_the_rate_per_second": {"r²SCAN": 0.3, "HSE06": 1.1, "DD-PBE0": 1.1, "HISS": 1.5, "HSE06, relaxed": 1.2}, "range_in_decades": 1.3}, "250 °C": {"prefactor_THz": 6.1, "log10_of_the_rate_per_second": {"r²SCAN": 3.9, "HSE06": 4.5, "DD-PBE0": 4.5, "HISS": 4.8, "HSE06, relaxed": 4.6}, "range_in_decades": 0.9}, "400 °C": {"prefactor_THz": 6.5, "log10_of_the_rate_per_second": {"r²SCAN": 5.9, "HSE06": 6.4, "DD-PBE0": 6.4, "HISS": 6.6, "HSE06, relaxed": 6.4}, "range_in_decades": 0.7}}}]}, {"charge": "0", "start": {"vacant_O_site_in_the_perfect_film": {"its_metals_(and_how_many_O_each_has)": "Ga at 1.86 Å (4 O), In at 2.08 Å (5 O), In at 2.34 Å (6 O), In at 2.57 Å (6 O)", "Bader_charge_e": -1.31, "electron's_potential_energy_over_the_mean_at_O_eV": -0.03}, "trapped_electrons": {"of_the_highest_filled_level": "In with 4 O has 18% (and gains 0.60 e), Ga with 3 O has 17% (and gains 0.53 e)", "closest_of_those_metals": "In–Ga at 2.71 Å, against 3.22 in the perfect film"}}, "search": "13 relaxations at neighbouring places, 13 NEBs and 15 saddles", "ionising": "It can give electrons to the conduction band. In r²SCAN the lowest such way found has its top 0.34 eV over the start. That is only an upper bound, and has no rate, since the band lies well over its true edge at this k-point.", "hops": "None with a converged saddle and its electrons trapped all the way was found within about 3.5 eV, which doesn't show that there is none."}], "note_on_the_runs": "A run of rough relaxations has up to four, with the time of all and the steps of the longest.", "run_times": ["rough r²SCAN relaxations of a search, in our DFT code, 10 runs (167 atoms): 56 to 459 s each on 8 vCPUs (AMD EPYC).", "rough r²SCAN bands, with their saddles and descents, in our DFT code, 55 runs (167 atoms): 143 to 1,935 s each on 8 vCPUs (AMD EPYC, Intel Xeon).", "a rough r²SCAN saddle and its descents, in our DFT code (167 atoms): 249 s on 4 vCPUs (AMD EPYC).", "r²SCAN saddle search and single point, in our DFT code, 4 runs (167 atoms): 204 to 351 s each on 8 vCPUs (AMD EPYC, Intel Xeon).", "single points in HSE06, DD-PBE0, HISS, with the search for lower states, in our DFT code, 2 runs (167 atoms): 38 to 39 s each on one H100.", "HSE06 saddle search and single point, in our DFT code (167 atoms): 30 s on one H100.", "r²SCAN relaxation and single point, in our DFT code, 3 runs (167 atoms): 179 to 268 s each on 8 vCPUs (AMD EPYC, AMD EPYC 9755).", "HSE06 relaxation and single point, in our DFT code (167 atoms): 26 s on one H100.", "the whole cell's rough r²SCAN force constants, by finite differences, in our DFT code, 3 runs (167 atoms): 156 to 170 s each on one H100.", "single points in HSE06, DD-PBE0, HISS, with the search for lower states, in our DFT code, 4 runs (167 atoms): 37 to 38 s each on one H200.", "HSE06 saddle search and single point, in our DFT code, 2 runs (167 atoms): 27 to 29 s each on one H200.", "HSE06 relaxation and single point, in our DFT code, 2 runs (167 atoms): 20 s each on one H200.", "the whole cell's rough r²SCAN force constants, by finite differences, in our DFT code, 2 runs (167 atoms): 149 to 154 s each on one H200.", "single point with r²SCAN, then the RPA, in our DFT code (167 atoms): 87 s on one H200.", "single point with r²SCAN, then the RPA, in our DFT code (167 atoms): 98 s on one H100.", "single points in r²SCAN, HSE06, DD-PBE0, HISS, with the search for lower states, in our DFT code, 2 runs (167 atoms): 40 to 44 s each on one H100."]}